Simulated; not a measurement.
{"formula": "Sr4Hf3SnO12", "space_group": "P-1", "property": "infrared spectrum", "method": {"name": "r²SCAN, from the harmonic vibrations at Γ and the Born charges", "program": "dft", "known_error": "In our tests of r²SCAN on 200 measured infrared and Raman lines of 41 crystals, half of the frequencies were within 1.6% and nine in ten within 7%, soft ones worst, but no intensity was compared with a measurement."}, "notes": ["By symmetry, the optical modes are 24Ag, seen in Raman spectra alone; and 33Au, seen in infrared spectra alone.", "Only a few kinds of bond are examined in naming a mode's motion, so it may also stretch others.", "The lines are at their harmonic, transverse frequencies. Stability away from Γ wasn't calculated. Intensities are areas, averaged over directions and for a mole of the formula as it's written. A relative one has the largest as 100, and is null where symmetry forbids the line. Only the main shares of the kinetic energy are given.", "The values leave out spin–orbit coupling.", "The remaining notes are on the crystal's structure and ground state.", "The gap in r²SCAN is typically 20 to 30% too narrow, by our tests."], "values": {"infrared_active_lines": 33, "strongest_line_cm-1": 210, "its_intensity_km_per_mol": 1978, "total_intensity_km_per_mol": 19953, "highest_polar_longitudinal_frequency_cm-1": 717, "lines": [{"frequency_cm-1": 90, "symmetry": "Au", "relative_intensity": 0, "raman_active": false, "kinetic_energy": "Hf 43%, Sr 38%"}, {"frequency_cm-1": 91, "symmetry": "Ag", "relative_intensity": null, "raman_active": true, "kinetic_energy": "Sr 69%, O 31%"}, {"frequency_cm-1": 93, "symmetry": "Au", "relative_intensity": 2, "raman_active": false, "kinetic_energy": "Sr 65%, Hf 31%"}, {"frequency_cm-1": 101, "symmetry": "Au", "relative_intensity": 7, "raman_active": false, "kinetic_energy": "Sr 51%, Hf 31%"}, {"frequency_cm-1": 105, "symmetry": "Au", "relative_intensity": 5, "raman_active": false, "kinetic_energy": "Hf 43%, Sr 33%"}, {"frequency_cm-1": 107, "symmetry": "Ag", "relative_intensity": null, "raman_active": true, "kinetic_energy": "Sr 53%, O 47%"}, {"frequency_cm-1": 115, "symmetry": "Au", "relative_intensity": 1, "raman_active": false, "kinetic_energy": "Sr 57%, Hf 32%"}, {"frequency_cm-1": 117, "symmetry": "Ag", "relative_intensity": null, "raman_active": true, "kinetic_energy": "Sr 96%"}, {"frequency_cm-1": 120, "symmetry": "Ag", "relative_intensity": null, "raman_active": true, "kinetic_energy": "O 73%, Sr 27%"}, {"frequency_cm-1": 122, "symmetry": "Au", "relative_intensity": 2, "raman_active": false, "kinetic_energy": "Hf 83%"}, {"frequency_cm-1": 130, "symmetry": "Au", "relative_intensity": 27, "raman_active": false, "kinetic_energy": "Sr 63%, Hf 18%"}, {"frequency_cm-1": 133, "symmetry": "Ag", "relative_intensity": null, "raman_active": true, "kinetic_energy": "Sr 94%"}, {"frequency_cm-1": 135, "symmetry": "Au", "relative_intensity": 22, "raman_active": false, "kinetic_energy": "Sr 66%, Hf 18%"}, {"frequency_cm-1": 135, "symmetry": "Ag", "relative_intensity": null, "raman_active": true, "kinetic_energy": "O 82%, Sr 18%"}, {"frequency_cm-1": 145, "symmetry": "Ag", "relative_intensity": null, "raman_active": true, "kinetic_energy": "Sr 74%, O 26%"}, {"frequency_cm-1": 147, "symmetry": "Au", "relative_intensity": 17, "raman_active": false, "kinetic_energy": "Sr 63%, Hf 18%"}, {"frequency_cm-1": 164, "symmetry": "Ag", "relative_intensity": null, "raman_active": true, "kinetic_energy": "Sr 86%"}, {"frequency_cm-1": 170, "symmetry": "Ag", "relative_intensity": null, "raman_active": true, "kinetic_energy": "Sr 68%, O 32%"}, {"frequency_cm-1": 179, "symmetry": "Au", "relative_intensity": 15, "raman_active": false, "kinetic_energy": "Hf 59%, O 26%"}, {"frequency_cm-1": 192, "symmetry": "Au", "relative_intensity": 25, "raman_active": false, "kinetic_energy": "O 42%, Hf 39%"}, {"frequency_cm-1": 205, "symmetry": "Au", "relative_intensity": 46, "raman_active": false, "kinetic_energy": "O 58%, Hf 30%"}, {"frequency_cm-1": 210, "symmetry": "Au", "relative_intensity": 100, "raman_active": false, "kinetic_energy": "O 56%, Hf 35%"}, {"frequency_cm-1": 214, "symmetry": "Au", "relative_intensity": 53, "raman_active": false, "kinetic_energy": "Hf 52%, O 36%"}, {"frequency_cm-1": 221, "symmetry": "Au", "relative_intensity": 17, "raman_active": false, "kinetic_energy": "O 62%, Hf 31%"}, {"frequency_cm-1": 223, "symmetry": "Au", "relative_intensity": 10, "raman_active": false, "kinetic_energy": "Hf 50%, O 27%"}, {"frequency_cm-1": 231, "symmetry": "Au", "relative_intensity": 2, "raman_active": false, "kinetic_energy": "O 65%, Hf 21%"}, {"frequency_cm-1": 241, "symmetry": "Au", "relative_intensity": 17, "raman_active": false, "kinetic_energy": "O 34%, Hf 32%, Sn 20%"}, {"frequency_cm-1": 242, "symmetry": "Ag", "relative_intensity": null, "raman_active": true, "kinetic_energy": "O 96%"}, {"frequency_cm-1": 250, "symmetry": "Au", "relative_intensity": 41, "raman_active": false, "kinetic_energy": "O 70%"}, {"frequency_cm-1": 259, "symmetry": "Au", "relative_intensity": 73, "raman_active": false, "kinetic_energy": "O 68%, Sn 21%"}, {"frequency_cm-1": 278, "symmetry": "Ag", "relative_intensity": null, "raman_active": true, "kinetic_energy": "O 100%"}, {"frequency_cm-1": 287, "symmetry": "Au", "relative_intensity": 20, "raman_active": false, "kinetic_energy": "O 77%"}, {"frequency_cm-1": 292, "symmetry": "Au", "relative_intensity": 71, "raman_active": false, "kinetic_energy": "O 68%, Sn 18%"}, {"frequency_cm-1": 296, "symmetry": "Ag", "relative_intensity": null, "raman_active": true, "kinetic_energy": "O 98%"}, {"frequency_cm-1": 300, "symmetry": "Au", "relative_intensity": 63, "raman_active": false, "kinetic_energy": "O 77%"}, {"frequency_cm-1": 315, "symmetry": "Au", "relative_intensity": 24, "raman_active": false, "kinetic_energy": "O 77%"}, {"frequency_cm-1": 317, "symmetry": "Ag", "relative_intensity": null, "raman_active": true, "kinetic_energy": "O 95%"}, {"frequency_cm-1": 328, "symmetry": "Ag", "relative_intensity": null, "raman_active": true, "kinetic_energy": "O 99%"}, {"frequency_cm-1": 344, "symmetry": "Au", "relative_intensity": 0, "raman_active": false, "kinetic_energy": "O 77%"}, {"frequency_cm-1": 367, "symmetry": "Au", "relative_intensity": 3, "raman_active": false, "kinetic_energy": "O 80%"}, {"frequency_cm-1": 394, "symmetry": "Ag", "relative_intensity": null, "raman_active": true, "kinetic_energy": "O 99%"}, {"frequency_cm-1": 407, "symmetry": "Ag", "relative_intensity": null, "raman_active": true, "kinetic_energy": "O 100%"}, {"frequency_cm-1": 416, "symmetry": "Ag", "relative_intensity": null, "raman_active": true, "kinetic_energy": "O 100%"}, {"frequency_cm-1": 441, "symmetry": "Au", "relative_intensity": 3, "raman_active": false, "kinetic_energy": "O 82%"}, {"frequency_cm-1": 443, "symmetry": "Ag", "relative_intensity": null, "raman_active": true, "kinetic_energy": "O 100%"}, {"frequency_cm-1": 523, "symmetry": "Au", "relative_intensity": 55, "raman_active": false, "kinetic_energy": "O 99%", "motion": "stretches Hf–O"}, {"frequency_cm-1": 526, "symmetry": "Au", "relative_intensity": 41, "raman_active": false, "kinetic_energy": "O 98%", "motion": "stretches Hf–O"}, {"frequency_cm-1": 537, "symmetry": "Au", "relative_intensity": 47, "raman_active": false, "kinetic_energy": "O 99%", "motion": "stretches Hf–O"}, {"frequency_cm-1": 559, "symmetry": "Ag", "relative_intensity": null, "raman_active": true, "kinetic_energy": "O 100%", "motion": "stretches Hf–O and Sn–O"}, {"frequency_cm-1": 574, "symmetry": "Ag", "relative_intensity": null, "raman_active": true, "kinetic_energy": "O 100%", "motion": "stretches Hf–O"}, {"frequency_cm-1": 578, "symmetry": "Au", "relative_intensity": 71, "raman_active": false, "kinetic_energy": "O 97%", "motion": "stretches Sn–O and Hf–O"}, {"frequency_cm-1": 582, "symmetry": "Au", "relative_intensity": 66, "raman_active": false, "kinetic_energy": "O 97%", "motion": "stretches Sn–O and Hf–O"}, {"frequency_cm-1": 594, "symmetry": "Au", "relative_intensity": 59, "raman_active": false, "kinetic_energy": "O 97%", "motion": "stretches Sn–O and Hf–O"}, {"frequency_cm-1": 597, "symmetry": "Ag", "relative_intensity": null, "raman_active": true, "kinetic_energy": "O 100%", "motion": "stretches Hf–O"}, {"frequency_cm-1": 734, "symmetry": "Ag", "relative_intensity": null, "raman_active": true, "kinetic_energy": "O 99%", "motion": "stretches Hf–O"}, {"frequency_cm-1": 773, "symmetry": "Ag", "relative_intensity": null, "raman_active": true, "kinetic_energy": "O 100%", "motion": "stretches Hf–O"}, {"frequency_cm-1": 811, "symmetry": "Ag", "relative_intensity": null, "raman_active": true, "kinetic_energy": "O 100%", "motion": "stretches Hf–O"}]}, "structure": {"cell": {"a": 5.757, "b": 5.779, "c": 8.146, "alpha": 90.03, "beta": 90.02, "gamma": 90.03}, "sites": [["Sr", "2i", 0.0061, 0.5249, 0.2511], ["Sr", "2i", 0.4955, 0.0256, 0.2514], ["Hf", "1a", 0, 0, 0], ["Hf", "1b", 0, 0, 0.5], ["Hf", "1e", 0.5, 0.5, 0], ["Sn", "1h", 0.5, 0.5, 0.5], ["O", "2i", 0.0668, 0.0145, 0.7498], ["O", "2i", 0.215, 0.285, 0.035], ["O", "2i", 0.2227, 0.2787, 0.4638], ["O", "2i", 0.2792, 0.7775, 0.4647], ["O", "2i", 0.2851, 0.7848, 0.0346], ["O", "2i", 0.4323, 0.5134, 0.749]], "relaxed_in": "r²SCAN", "starting_structure": "a guess, made by putting other elements into another crystal's structure, and relaxing or resizing it with learned potentials"}, "ground_state": {"method": "r²SCAN", "program": "dft", "energy_above_hull_meV_per_atom": 0, "magnetic_order": "none"}, "notes_on_the_results": {"notes": ["The Born charges, as means over directions and each element's atoms, are 2.49 for Sr, 5.53 for Hf, 4.53 for Sn and −2.59 for O. A line's dipole needn't follow from the mean Born charges, since their principal values run from −4.39 to −1.74 for O."]}, "run_times": {"this_property": ["r²SCAN DFPT Γ-point phonons, permittivity and Born charges with their ground state (20 atoms, 36 k-points, further k-points of its own for the field's response): 65 s on 16 vCPUs (AMD EPYC)."]}}